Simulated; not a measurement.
{"material": "Pnma YF₃(010) on Imma BaPbO₃(100)", "family": "junctions of semiconductors and insulators", "design": {"substrate": "BaPbO3", "film": "YF3", "fit": 1}, "method": "One abrupt interface between two stoichiometric slabs in vacuum, at 0 K, with the film strained to the substrate. Indices are on the axes of each space group's standard setting. Each crystal was relaxed beforehand in r²SCAN+rVV10 in VASP. The learned potential PET-MAD ranked its faces and endings, and with D3 chose the arrangement, and but for magnetic metals and some other magnets set the film's thinning and inner displacements and each slab's far face, which DFT holds as they are. r²SCAN+rVV10 in our DFT code (PAW, 480 eV, dipole correction) relaxed up to 6 Å on each side of the interface, and the same atoms of each slab alone, for up to three pairs of endings. The values are those of the pair with the highest work of separation less the cost of its two cuts, which is the potential's less what the bare slabs gain in DFT. Band edges are those of the unstrained bulk crystals in HSE06, plus any spin–orbit shift from r²SCAN in VASP, lined up by the atoms' potentials in each slab's middle, and followed to the interface along any field there.", "check_against_measurements": {"summary": "The valence offsets were compared with published measurements on 103 pairs, whatever face was measured, and the conduction offsets on 40, many of them derived from measured gaps. They were 0.91 and 0.93 eV off (root mean square). Half of the valence offsets were within 0.38 eV, but 19 missed by over 1 eV, and the worst by 3.9 eV. Sorted afterwards, those with a face that is said to be made neutral by a partly filled plane, or with a warning of a field, did no better than predicting no change, and those with a gap of over 6 eV were about 1.2 eV off. The work and the dipole are unchecked. About a fifth of the library was added after this comparison: most of its magnets, ordered alloys and semimetals, every crystal of over 24 atoms, and those with Pr, Nd or a noble gas.", "properties": {"valence offset": {"bar": "missed, with a mean error in a change of 0.92 eV, against a bar of 0.35 and 1.76 for predicting no change", "least_change_taken_as_resolved": "0.95 eV"}, "conduction offset": {"bar": "missed, with a mean error in a change of 0.70 eV, against a bar of 0.35 and 1.42 for predicting no change", "least_change_taken_as_resolved": "0.95 eV"}}}, "known_limit": "Our DFT code often warns that a k-mesh, which is shifted off Γ, lacks the crystal's symmetry. For 107 bulk crystals with that warning, the HSE06 gaps were within 0.1 eV of VASP's. Its effect on the slabs is untested.", "warnings": ["Spin–orbit coupling may close or invert BaPbO₃'s gap, which these edges don't allow for, so they may be out by a few tenths of an eV.", "Nothing tests how far the two crystals would react in time, or whether this interface could be grown. Other faces, endings or oxygen contents can give very different values."], "caution": "Some of these results are doubtful; see the notes after them.", "substrate": {"formula": "BaPbO3", "space_group": "Imma", "lattice_lengths_A": [6.028, 8.507, 6.11], "face": "(100)", "cells_in_the_ending": 1, "outer_planes_before_relaxing": "O₂, Ba₂Pb₂O₂ at 1.5 Å (the cut goes through a plane of O₄, and leaves it partly filled, with O₂)", "on_the_relaxed_bare_face": "each element's outermost atom lies at a depth of 0.0 Å for O, 1.1 Å for Ba and 1.2 Å for Pb", "hse06_gap_eV": 0.52, "r2scan_rvv10_gap_without_spin_orbit_coupling_eV": 0.3, "spin_orbit_coupling_included": true, "bare_ionisation_energy_eV": 7.09, "bare_electron_affinity_eV": 6.57}, "film": {"formula": "YF3", "space_group": "Pnma", "lattice_lengths_A": [6.37, 6.835, 4.34], "face": "(010)", "cells_in_the_ending": 1, "outer_planes_before_relaxing": "F₂, Y₂F₂ at 1.3 Å, F₂ at 2.6 Å", "on_the_relaxed_bare_face": "each element's outermost atom lies at a depth of 0.0 Å for F and 1.3 Å for Y", "note": "The lattice lengths are the unstrained crystal's, and the bare levels the strained film's.", "hse06_gap_eV": 10.31, "r2scan_rvv10_gap_without_spin_orbit_coupling_eV": 8.72, "spin_orbit_coupling_included": true, "bare_ionisation_energy_eV": 10.96, "bare_electron_affinity_eV": 0.64}, "fit": "2 cells of YF₃(010) on 1 of BaPbO₃(100), with [100] along [001], in 52.0 Å² and 176 atoms; the film is strained by −2.0% and −4.1% in the plane and +2.5% along its normal", "values": {"valence_offset_eV": -2.9, "conduction_offset_eV": 6.89, "work_of_separation_J_per_m2": 0.88, "shortest_distance_across_A": 2.23, "interface_dipole_eV": 0.96, "alignment": "straddling (type I), with the lower conduction edge in BaPbO₃ and the higher valence edge in BaPbO₃"}, "standard_errors": {}, "definitions": {"valence_offset_eV": "The film's valence edge less the substrate's.", "conduction_offset_eV": "The film's conduction edge less the substrate's.", "work_of_separation_J_per_m2": "The energy to part the interface into two relaxed slabs, with the film still strained.", "shortest_distance_across_A": "The shortest distance between an atom of the substrate and one of the film.", "interface_dipole_eV": "How far joining raises the film's levels against the substrate's, from where a common vacuum level puts them."}, "search": ["the learned potential PET-MAD, with D3's dispersion, relaxed 32 placings, and has a work of separation of 0.94 J/m² for this one", "BaPbO₃ ends, before relaxing and in one cell of its face, in O₂, Ba₂Pb₂O₂ at 1.5 Å (the cut goes through a plane of O₄, and leaves it partly filled, with O₂)", "YF₃ ends, before relaxing and in one cell of its face, in F₂, Y₂F₂ at 1.3 Å, F₂ at 2.6 Å"], "other_endings": [], "bonding": "shortest distance across 2.23 Å (Y–O, the film's atom first); contacts within 1.17 times their covalent radii and 0.7 Å of both atoms' shortest: Y–O 3.8 per nm² at 2.23–2.30 Å, F–Ba 7.7 per nm² at 2.64–2.91 Å", "structure": {"cell_A": [[6.11, 0.0, 0.0], [0.0, 8.507, 0.0], [0.0, 0.0, 60.48]], "symbols": "O O Ba Ba Pb Pb O O O O O O Ba Ba Pb Pb O O O O O O Ba Ba Pb Pb O O O O O O Ba Ba Pb Pb O O O O O O Ba Ba Pb Pb O O O O O O Ba Ba Pb Pb O O O O O O Ba Ba Pb Pb O O O O O O Ba Ba Pb Pb O O O O F F Y Y F F F F F F Y Y F F F F F F Y Y F F F F F F Y Y F F F F F F Y Y F F F F F F Y Y F F F F F F Y Y F F F F F F Y Y F F F F F F Y Y F F F F F F Y Y F F F F F F Y Y F F F F F F Y Y F F F F", "substrate_atoms": 80, "positions_from_the_learned_potential_A": [[4.92, 4.26, 7.94], [1.18, 0.0, 7.94], [6.08, 2.02, 9.06], [0.03, 6.27, 9.06], [2.86, 8.45, 9.11], [3.25, 4.19, 9.11], [3.39, 2.02, 9.19], [2.72, 6.28, 9.19], [1.67, 0.25, 10.85], [1.43, 3.95, 10.29], [4.68, 8.21, 10.3], [4.44, 4.49, 10.85], [3.08, 6.41, 12.12], [3.03, 2.15, 12.12], [0.01, 4.23, 12.1], [6.1, 8.48, 12.1], [0.39, 6.35, 12.04], [5.73, 2.1, 12.04], [4.58, 4.56, 13.62], [4.58, 8.2, 13.62], [1.53, 3.94, 13.62], [1.53, 0.31, 13.62], [0.03, 2.13, 15.13], [6.08, 6.38, 15.13], [3.06, 0.0, 15.13], [3.06, 4.25, 15.13], [3.46, 2.13, 15.13], [2.65, 6.38, 15.13], [1.53, 0.31, 16.64], [1.53, 3.94, 16.64], [4.58, 8.2, 16.64], [4.58, 4.56, 16.64], [3.08, 6.38, 18.14], [3.03, 2.13, 18.14], [0.0, 4.25, 18.14], [0.0, 0.0, 18.14], [0.41, 6.38, 18.14], [5.7, 2.13, 18.14], [4.58, 4.56, 19.65], [4.58, 8.2, 19.65], [1.53, 3.94, 19.65], [1.53, 0.31, 19.65], [0.03, 2.13, 21.16], [6.08, 6.38, 21.16], [3.06, 0.0, 21.16], [3.06, 4.25, 21.16], [3.46, 2.13, 21.16], [2.65, 6.38, 21.16], [1.53, 0.31, 22.67], [1.53, 3.94, 22.67], [4.58, 8.2, 22.67], [4.58, 4.56, 22.67], [3.08, 6.38, 24.17], [3.03, 2.13, 24.17], [0.0, 4.25, 24.17], [0.0, 0.0, 24.17], [0.41, 6.38, 24.17], [5.7, 2.13, 24.17], [4.58, 4.56, 25.68], [4.58, 8.2, 25.68], [1.53, 3.94, 25.68], [1.53, 0.31, 25.68], [0.03, 2.11, 27.11], [6.1, 6.34, 27.18], [3.05, 0.01, 27.18], [3.04, 4.29, 27.2], [3.41, 2.16, 27.23], [2.65, 6.39, 27.15], [1.63, 0.23, 28.9], [1.46, 4.09, 28.65], [4.64, 8.09, 28.54], [4.44, 4.64, 29.01], [3.05, 6.59, 30.21], [3.0, 2.2, 30.14], [0.01, 4.24, 30.23], [5.94, 0.08, 30.16], [0.43, 6.48, 30.24], [5.6, 2.12, 29.66], [4.28, 0.12, 31.46], [1.06, 3.24, 31.65], [0.83, 2.99, 52.54], [3.89, 4.03, 52.54], [2.12, 4.26, 51.24], [5.18, 2.76, 51.24], [6.08, 0.73, 51.28], [3.02, 2.04, 51.28], [3.93, 4.04, 49.9], [0.87, 2.97, 49.9], [1.88, 0.83, 49.04], [4.94, 1.94, 49.04], [3.7, 0.57, 47.72], [0.64, 2.19, 47.72], [5.85, 4.22, 47.71], [2.79, 2.8, 47.72], [4.93, 1.95, 46.41], [1.87, 0.82, 46.41], [0.88, 2.95, 45.52], [3.93, 4.08, 45.52], [2.1, 4.33, 44.21], [5.16, 2.7, 44.21], [6.06, 0.67, 44.21], [3.01, 2.1, 44.22], [3.93, 4.08, 42.91], [0.88, 2.95, 42.91], [1.87, 0.82, 42.02], [4.93, 1.95, 42.02], [3.7, 0.57, 40.71], [0.64, 2.19, 40.71], [5.85, 4.22, 40.71], [2.79, 2.8, 40.71], [4.93, 1.95, 39.41], [1.87, 0.82, 39.41], [0.88, 2.95, 38.52], [3.93, 4.08, 38.52], [2.11, 4.32, 37.21], [5.18, 2.68, 37.2], [6.07, 0.65, 37.21], [3.02, 2.1, 37.21], [3.98, 4.08, 35.96], [0.89, 2.93, 35.93], [1.81, 0.78, 34.94], [4.92, 1.95, 34.95], [3.67, 0.63, 33.58], [0.57, 2.22, 33.55], [6.02, 4.3, 33.98], [2.65, 2.79, 33.85], [4.61, 2.7, 32.51], [1.8, 0.76, 32.22], [0.83, 7.24, 52.54], [3.89, 8.29, 52.54], [2.12, 0.0, 51.24], [5.18, 7.02, 51.24], [6.08, 4.98, 51.28], [3.02, 6.29, 51.28], [3.93, 8.3, 49.9], [0.87, 7.23, 49.9], [1.88, 5.08, 49.04], [4.94, 6.19, 49.04], [3.7, 4.83, 47.72], [0.64, 6.44, 47.72], [5.85, 8.48, 47.71], [2.79, 7.05, 47.72], [4.93, 6.2, 46.41], [1.87, 5.07, 46.41], [0.88, 7.2, 45.52], [3.93, 8.33, 45.52], [2.1, 0.08, 44.21], [5.16, 6.96, 44.21], [6.06, 4.93, 44.21], [3.01, 6.35, 44.22], [3.93, 8.33, 42.91], [0.88, 7.2, 42.91], [1.87, 5.07, 42.02], [4.93, 6.2, 42.02], [3.7, 4.82, 40.71], [0.64, 6.44, 40.71], [5.85, 8.48, 40.71], [2.79, 7.05, 40.71], [4.93, 6.2, 39.41], [1.87, 5.07, 39.41], [0.88, 7.2, 38.52], [3.93, 8.33, 38.52], [2.11, 0.08, 37.15], [5.15, 6.96, 37.2], [6.07, 4.94, 37.2], [3.0, 6.36, 37.21], [3.94, 8.36, 35.89], [0.85, 7.18, 35.89], [2.0, 5.15, 35.04], [4.89, 6.25, 34.96], [3.79, 4.65, 33.79], [0.68, 6.42, 33.73], [5.84, 8.46, 33.58], [2.77, 7.19, 33.69], [4.97, 5.79, 32.31], [2.18, 5.32, 32.39]], "relaxed_positions_A": [[4.92, 4.26, 7.94], [1.18, 0.0, 7.94], [6.08, 2.02, 9.06], [0.03, 6.27, 9.06], [2.86, 8.45, 9.11], [3.25, 4.19, 9.11], [3.39, 2.02, 9.19], [2.72, 6.28, 9.19], [1.67, 0.25, 10.85], [1.43, 3.95, 10.29], [4.68, 8.21, 10.3], [4.44, 4.49, 10.85], [3.08, 6.41, 12.12], [3.03, 2.15, 12.12], [0.01, 4.23, 12.1], [6.1, 8.48, 12.1], [0.39, 6.35, 12.04], [5.73, 2.1, 12.04], [4.58, 4.56, 13.62], [4.58, 8.2, 13.62], [1.53, 3.94, 13.62], [1.53, 0.31, 13.62], [0.03, 2.13, 15.13], [6.08, 6.38, 15.13], [3.06, 0.0, 15.13], [3.06, 4.25, 15.13], [3.46, 2.13, 15.13], [2.65, 6.38, 15.13], [1.53, 0.31, 16.64], [1.53, 3.94, 16.64], [4.58, 8.2, 16.64], [4.58, 4.56, 16.64], [3.08, 6.38, 18.14], [3.03, 2.13, 18.14], [0.0, 4.25, 18.14], [0.0, 0.0, 18.14], [0.41, 6.38, 18.14], [5.7, 2.13, 18.14], [4.58, 4.56, 19.65], [4.58, 8.2, 19.65], [1.53, 3.94, 19.65], [1.53, 0.31, 19.65], [0.03, 2.13, 21.16], [6.08, 6.38, 21.16], [3.06, 0.0, 21.16], [3.06, 4.25, 21.16], [3.46, 2.13, 21.16], [2.65, 6.38, 21.16], [1.53, 0.31, 22.67], [1.53, 3.94, 22.67], [4.58, 8.2, 22.67], [4.58, 4.56, 22.67], [3.08, 6.38, 24.17], [3.03, 2.13, 24.17], [0.0, 4.25, 24.17], [0.0, 0.0, 24.17], [0.41, 6.38, 24.17], [5.7, 2.13, 24.17], [4.58, 4.56, 25.68], [4.58, 8.2, 25.68], [1.53, 3.94, 25.68], [1.53, 0.31, 25.68], [0.03, 2.11, 27.11], [6.1, 6.34, 27.2], [3.05, 0.01, 27.18], [3.04, 4.29, 27.2], [3.41, 2.16, 27.18], [2.66, 6.39, 27.11], [1.62, 0.24, 28.87], [1.45, 4.08, 28.63], [4.63, 8.1, 28.52], [4.43, 4.63, 28.99], [3.05, 6.59, 30.22], [3.0, 2.19, 30.14], [0.01, 4.23, 30.22], [5.94, 0.09, 30.15], [0.42, 6.47, 30.14], [5.59, 2.12, 29.64], [4.27, 0.11, 31.42], [1.07, 3.22, 31.61], [0.83, 3.0, 52.5], [3.88, 4.04, 52.5], [2.12, 4.27, 51.19], [5.17, 2.77, 51.19], [6.07, 0.74, 51.23], [3.02, 2.05, 51.24], [3.92, 4.05, 49.86], [0.87, 2.98, 49.86], [1.88, 0.84, 48.99], [4.93, 1.95, 48.99], [3.69, 0.58, 47.68], [0.64, 2.2, 47.68], [5.85, 4.23, 47.67], [2.79, 2.81, 47.67], [4.92, 1.96, 46.36], [1.87, 0.83, 46.36], [0.87, 2.96, 45.47], [3.93, 4.09, 45.47], [2.1, 4.34, 44.17], [5.16, 2.72, 44.17], [6.06, 0.68, 44.17], [3.01, 2.11, 44.17], [3.93, 4.09, 42.86], [0.87, 2.96, 42.86], [1.87, 0.83, 41.97], [4.92, 1.96, 41.97], [3.7, 0.58, 40.67], [0.64, 2.2, 40.67], [5.85, 4.23, 40.67], [2.79, 2.81, 40.66], [4.92, 1.96, 39.36], [1.87, 0.83, 39.36], [0.87, 2.96, 38.47], [3.93, 4.09, 38.47], [2.1, 4.32, 37.18], [5.18, 2.69, 37.17], [6.06, 0.67, 37.16], [3.02, 2.1, 37.16], [3.97, 4.09, 35.92], [0.88, 2.93, 35.89], [1.8, 0.79, 34.9], [4.91, 1.97, 34.92], [3.66, 0.63, 33.57], [0.57, 2.23, 33.55], [6.02, 4.31, 33.94], [2.64, 2.79, 33.81], [4.61, 2.72, 32.46], [1.79, 0.75, 32.19], [0.83, 7.25, 52.5], [3.88, 8.3, 52.5], [2.12, 0.02, 51.19], [5.17, 7.03, 51.19], [6.07, 4.99, 51.23], [3.02, 6.3, 51.24], [3.92, 8.31, 49.86], [0.87, 7.24, 49.86], [1.88, 5.09, 48.99], [4.93, 6.2, 48.99], [3.69, 4.84, 47.68], [0.64, 6.45, 47.68], [5.85, 8.49, 47.67], [2.79, 7.06, 47.67], [4.92, 6.21, 46.36], [1.87, 5.08, 46.36], [0.87, 7.21, 45.47], [3.93, 8.34, 45.47], [2.1, 0.09, 44.17], [5.16, 6.97, 44.17], [6.06, 4.94, 44.17], [3.01, 6.36, 44.17], [3.93, 8.34, 42.86], [0.87, 7.21, 42.86], [1.87, 5.08, 41.97], [4.92, 6.21, 41.97], [3.7, 4.83, 40.67], [0.64, 6.45, 40.67], [5.85, 8.49, 40.67], [2.79, 7.06, 40.66], [4.92, 6.21, 39.36], [1.87, 5.08, 39.36], [0.87, 7.21, 38.47], [3.93, 8.34, 38.47], [2.1, 0.08, 37.13], [5.14, 6.97, 37.17], [6.07, 4.95, 37.15], [3.0, 6.37, 37.17], [3.92, 8.37, 35.85], [0.85, 7.19, 35.85], [1.99, 5.15, 35.0], [4.88, 6.26, 34.92], [3.79, 4.66, 33.76], [0.67, 6.42, 33.73], [5.83, 8.47, 33.54], [2.77, 7.19, 33.64], [4.97, 5.78, 32.25], [2.16, 5.33, 32.36]], "largest_force_eV_per_A": 0.034}, "notes_on_the_results": {"warnings": ["BaPbO₃'s bare levels, and so the dipole, are those of its partly filled plane, and may be far from a real surface's. So may the line-up, where the crystals hardly bond.", "In the slab of YF₃, the elements' potentials have shifted from the bulk's by amounts that differ by 0.37 eV, and their mean places its edges."]}, "run_times": ["structure search with the learned potential PET-MAD and D3 (176 atoms): 304 s on 16 vCPUs (AMD EPYC).", "r²SCAN+rVV10 potentials and edges of a bulk crystal in our DFT code, 2 runs (10 to 16 atoms): 5 to 17 s each on 16 vCPUs (AMD EPYC).", "HSE06 band edges of a bulk crystal in our DFT code, 2 runs (10 to 16 atoms): 9 to 14 s each on 16 vCPUs (Intel Xeon).", "r²SCAN+rVV10 relaxation of a slab in our DFT code, 3 runs (80 to 176 atoms): 80 to 598 s each on 16 vCPUs (Intel Xeon).", "r²SCAN+rVV10 single point of a slab in our DFT code, 3 runs (80 to 176 atoms): 69 to 234 s each on 16 vCPUs (AMD EPYC, Intel Xeon)."]}